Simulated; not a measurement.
{"material": "amorphous Si₆₂Mg₃₈ oxide", "family": "silicate, aluminate and oxynitride glasses", "design": {"Al": 0, "Mg": 38, "Sr": 0, "La": 0, "Y": 0, "Sc": 0, "Ta": 0, "Ti": 0, "nitrogen": 0}, "nominal_atomic_percent": {"Si": 23.66, "Mg": 14.5, "O": 61.83}, "method": "One small cell of this glass, which a learned potential quenched from the melt. r²SCAN in the DFT code relaxed the atoms without spin, in a cell whose volume the potential had set, and HSE06 was run on the result. A gap lies between a cell's highest filled and lowest empty levels at Γ, so tail and defect states count. The formation energy is from the elements' crystals and O₂ and N₂ molecules, with no correction. The quench is many orders of magnitude faster than any real melt's, and the glass has no hydrogen or pores, so a deposited film may be denser or lighter. This composition may crystallise or unmix when it is really melted.", "check_against_measurements": "None of these values has been checked against measurements.", "atoms_in_the_cell": {"Mg": 12, "O": 50, "Si": 19}, "shows_crystalline_order": false, "formation_energy_ev_per_atom": -2.904, "r2scan_gap_ev": 4.461, "hse06_gap_ev": 5.574, "relaxation": {"converged": true, "steps": 8, "energy_change_ev": -0.12, "largest_force_left_ev_per_angstrom": 0.018}, "structure_from_the_learned_potential": {"cubic_cell_side_angstrom": 10.278, "positions_angstrom": {"Mg": [[0.53, 7.102, 8.633], [9.458, 2.524, 4.385], [3.17, 8.595, 9.816], [10.211, 0.837, 1.952], [5.504, 0.662, 1.226], [2.844, 5.187, 10.236], [0.944, 4.567, 2.309], [5.572, 8.776, 3.966], [4.94, 3.65, 2.197], [3.656, 4.968, 4.308], [0.342, 7.874, 2.648], [9.55, 6.636, 5.592]], "O": [[8.198, 7.942, 7.786], [9.127, 2.401, 1.765], [2.719, 2.705, 8.943], [4.589, 7.347, 3.107], [6.432, 4.18, 5.998], [0.779, 1.22, 9.986], [8.893, 6.414, 9.788], [5.036, 1.403, 9.492], [9.14, 5.508, 7.475], [7.816, 4.666, 1.28], [3.472, 3.126, 3.354], [5.544, 8.609, 5.888], [4.449, 9.181, 8.302], [1.248, 8.87, 9.243], [9.407, 10.187, 8.32], [2.369, 1.557, 5.224], [9.574, 0.612, 3.926], [7.953, 5.934, 4.731], [9.514, 3.251, 6.104], [5.094, 3.607, 8.146], [3.015, 9.381, 6.032], [3.574, 10.048, 0.762], [0.887, 3.073, 3.57], [6.772, 0.067, 7.966], [2.291, 8.547, 2.544], [5.566, 4.803, 3.667], [2.678, 4.955, 5.938], [4.272, 1.109, 7.053], [3.293, 6.976, 0.667], [9.515, 9.23, 1.66], [6.917, 9.733, 0.892], [6.633, 5.748, 8.244], [8.295, 9.775, 5.937], [4.305, 3.855, 0.353], [7.765, 3.41, 8.135], [2.009, 0.892, 2.684], [0.086, 3.359, 8.63], [0.94, 6.939, 6.652], [1.413, 3.845, 0.57], [2.417, 5.844, 2.863], [2.027, 5.797, 8.597], [10.038, 6.112, 1.887], [7.547, 9.201, 3.449], [7.676, 7.301, 1.612], [4.52, 10.266, 3.087], [3.649, 7.057, 7.097], [7.797, 3.501, 3.696], [1.595, 0.643, 7.563], [9.81, 8.22, 4.395], [6.38, 2.44, 1.717]], "Si": [[7.78, 3.179, 2.03], [8.076, 6.425, 8.359], [7.905, 8.919, 1.799], [8.605, 6.076, 1.136], [4.29, 2.904, 9.338], [5.21, 0.389, 8.186], [2.792, 0.654, 6.466], [4.217, 8.49, 6.718], [8.874, 9.547, 4.442], [2.23, 2.199, 3.743], [3.137, 10.004, 2.304], [8.134, 9.587, 7.515], [3.255, 7.131, 2.294], [2.311, 6.087, 6.982], [6.454, 4.224, 7.595], [0.687, 0.052, 8.777], [1.225, 2.811, 9.634], [6.942, 4.727, 4.521], [9.262, 3.783, 7.543]]}}, "structure_relaxed_by_dft": {"cubic_cell_side_angstrom": 10.278, "positions_angstrom": {"Mg": [[0.506, 7.085, 8.521], [9.495, 2.521, 4.483], [3.18, 8.581, 9.76], [10.184, 0.812, 2.03], [5.51, 0.619, 1.256], [2.817, 5.186, 10.215], [0.952, 4.532, 2.3], [5.546, 8.743, 3.977], [4.968, 3.648, 2.159], [3.718, 4.968, 4.272], [0.33, 7.864, 2.647], [9.589, 6.562, 5.532]], "O": [[8.146, 8.014, 7.962], [9.123, 2.354, 1.719], [2.719, 2.759, 8.893], [4.556, 7.34, 3.092], [6.434, 4.219, 5.969], [0.826, 1.216, 9.93], [8.767, 6.389, 9.89], [5.025, 1.433, 9.479], [9.152, 5.635, 7.561], [7.781, 4.629, 1.374], [3.471, 3.128, 3.293], [5.528, 8.467, 5.891], [4.481, 9.239, 8.304], [1.242, 8.86, 9.168], [9.423, 10.246, 8.288], [2.4, 1.552, 5.184], [9.564, 0.613, 3.996], [8.014, 5.882, 4.669], [9.599, 3.501, 6.085], [5.089, 3.652, 8.114], [3.058, 9.373, 6.03], [3.561, 10.025, 0.739], [0.881, 3.042, 3.571], [6.784, 0.161, 7.959], [2.268, 8.523, 2.514], [5.616, 4.794, 3.619], [2.827, 5.018, 5.935], [4.297, 1.138, 7.012], [3.266, 6.975, 0.634], [9.493, 9.224, 1.697], [6.891, 9.666, 0.902], [6.589, 5.801, 8.207], [8.288, 9.711, 5.969], [4.304, 3.871, 0.327], [7.784, 3.496, 8.101], [1.995, 0.874, 2.654], [0.079, 3.386, 8.635], [0.967, 6.896, 6.576], [1.43, 3.816, 0.569], [2.429, 5.809, 2.824], [1.941, 5.719, 8.569], [10.023, 6.074, 1.921], [7.519, 9.244, 3.473], [7.672, 7.28, 1.768], [4.498, 10.221, 3.075], [3.571, 7.131, 7.311], [7.828, 3.42, 3.728], [1.615, 0.653, 7.515], [9.796, 8.203, 4.391], [6.374, 2.382, 1.751]], "Si": [[7.786, 3.109, 2.06], [8.021, 6.473, 8.443], [7.888, 8.903, 1.84], [8.551, 6.043, 1.24], [4.283, 2.929, 9.304], [5.212, 0.44, 8.17], [2.821, 0.647, 6.425], [4.225, 8.474, 6.757], [8.861, 9.523, 4.463], [2.244, 2.193, 3.704], [3.121, 9.973, 2.284], [8.124, 9.617, 7.553], [3.241, 7.11, 2.267], [2.327, 6.073, 6.99], [6.452, 4.272, 7.562], [0.711, 0.06, 8.73], [1.232, 2.814, 9.608], [6.981, 4.696, 4.486], [9.282, 3.896, 7.555]]}}, "run_times": ["a learned potential's quench at 7 K/ps in LAMMPS, 4 melts to a run, 4 runs (398 to 401 atoms): 5,497 to 5,603 s each on 4 vCPUs (AMD EPYC).", "a learned potential's quench of 6 small cells in LAMMPS (81 atoms): 193 s on 4 vCPUs (AMD EPYC).", "r²SCAN relaxation, 6 runs (79 to 81 atoms): 34 to 77 s each on 16 vCPUs (Intel Xeon).", "r²SCAN single point, 6 runs (79 to 81 atoms): 8 to 13 s each on 16 vCPUs (Intel Xeon).", "HSE06 single point, 6 runs (79 to 81 atoms): 16 to 36 s each on 16 vCPUs (Intel Xeon)."]}